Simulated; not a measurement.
{"reaction": "Ti(N(CH3)2)4 + AlCl3 → Ti(N(CH3)2)3Cl + Al(N(CH3)2)Cl2", "what": "Exchange of ligands in the gas: N(CH3)2 on Ti changes places with Cl on the Al of AlCl3.", "about": "One reaction of two uncharged molecules in the gas. The first is a precursor for atomic layer or chemical vapour deposition, a fragment of one or the product of its earlier exchanges, and the other a co-reactant, etchant, by-product or radical that it may meet. Such reactions run where doses overlap, and are only analogues of those on a surface. The reaction was listed by rule, so the same pair may react faster in another way, and its molecules may never have been made. Each is taken as a monomer, though some, such as BH3 and many of Al's, dimerise. Formulas show which atoms are joined, and no multiple bonds.", "method": {"program": "PySCF 2.15.1, in Gaussian basis sets with density fitting. Elements beyond Kr have scalar-relativistic core potentials, and lighter ones no relativity.", "search": "The learned potential OrbMol-v2 searched each molecule's shapes, conformers and spins. It sought the path from random guesses with the bonds half made, and by drawing the free molecules together, and followed each saddle down on both sides. Isomers of one complex are taken to interconvert freely.", "structures": "The lowest few forms of each molecule and the lowest path's saddles were relaxed in ωB97X-D3(BJ), in def2-TZVP with def2-SVP on C and H. So were that path's intermediates, and the reactants' complex and the deepest one where the potential binds them by over 34 kJ/mol, in one whole spin. That functional also gave the harmonic vibrations (by finite differences), the dipoles, the Mayer bond orders and the Hirshfeld charges, whose free atoms are spherical, spin-restricted Hartree–Fock ones.", "energies": "Single points on those structures in def2-TZVPD, with no counterpoise correction. ωB97M-V is the main method, and each molecule has the spin that is lowest in it. Open shells are unrestricted, and so is a singlet saddle, pair's complex or molecule with a partly filled d shell, where ωB97X-D3(BJ) finds that lower. Those states were tested for stability only in that functional, from which the others start. The d⁰ molecules of Cr, Ru and Os were tested too, unless a doubt says otherwise, but are taken as open shells only where all four functionals prefer that by 8 kJ/mol or more, since exact exchange favours it. Other singlet molecules are restricted and untested. r²SCAN has no exact exchange, and usually puts barriers too low. Spin–orbit coupling is left out, but for the levels of free O, OH and halogen atoms, which are from separate first-order PBE0 runs in our DFT code.", "thermal_terms": "Ideal gases at 1 bar, of rigid rotors with unscaled harmonic vibrations, each in one conformer. The entropy of modes under about 100 cm⁻¹ is damped by Grimme's formula. All the methods share these terms.", "rates": "Transition-state theory from the free reactants over each saddle, with Eckart's tunnelling. That is in series with their meeting, as hard spheres 5 Å across, and with the products' parting, by detailed balance with such a meeting (or for a single product, with its falling apart at kT/h). They're forward rates, in the limit of high pressure, with any complex in a steady state. An error of 10 kJ/mol changes one eightfold at 300 °C. The shared entropies' error can be tenfold too, and isn't in the spread."}, "known_errors": ["Against measurements on small molecules, ωB97M-V missed three of our five marks. Its reaction enthalpies are off by 7 kJ/mol on average (8%) in 27 cases with no transition metal, which passed, and by 20 (24%) in 14 with one, which missed. Its 16 rates of abstraction are off threefold on average, which passed. Its 12 other rates are off twentyfold, and their changes between like cases by 106%, which missed. The worst are its only two of transition metals: Ti(NMe2)4 with NH3 is ten million times too slow, for no known reason, and Fe(CO)4 with H2, which changes spin, 20,000 times too fast. Its 20 activation energies are off by 7 kJ/mol (42%), which missed. In that order CCSD(T), which lacks that Ti case, is off by 6%, 16%, elevenfold, eightfold and 21%. Four more cases have no calculated rate. Nearly all the rates are of silanes and germanes, and none is of Mo, W, Ru, Rh or Ir, nor of an exchange between centres, a silylation, an addition to an oxo or a transfer of O.", "In 47 random cases with a rate, most of them small, a separate search from other random starts gave one over ten times higher in 1 (2%), by 300,000 times, and over ten times lower in 2.", "DFT refines only the potential's lowest saddle for a stage, unless that fails. "], "molecules": {"Ti(N(CH3)2)4": {"spin": "singlet", "reacting_bonds": ["Ti–N 1.90 Å, order 0.96"], "dipole_D": 0.0, "symmetry_number": 2}, "AlCl3": {"spin": "singlet", "reacting_bonds": ["Al–Cl 2.07 Å, order 1.27"], "charges_e": ["Al +0.54"], "dipole_D": 0.0, "symmetry_number": 6}, "Ti(N(CH3)2)3Cl": {"spin": "singlet", "reacting_bonds": ["Ti–Cl 2.28 Å, order 0.99"], "dipole_D": 3.66, "symmetry_number": 3}, "Al(N(CH3)2)Cl2": {"spin": "singlet", "reacting_bonds": ["Al–N 1.75 Å, order 1.25"], "charges_e": ["Al +0.55"], "dipole_D": 2.37, "symmetry_number": 2}}, "reaction_enthalpy_at_298_K_kJ_mol": {"ωB97M-V": -56.8, "PW6B95-D3(BJ)": -59.4, "PBE0-D3(BJ)": -56.5, "r²SCAN-D4": -58.7, "range": "2.9 kJ/mol, 5% of their mean size", "signs": "agree"}, "of_which_zero_point_kJ_mol": 5.4, "reaction_entropy_at_298_K_J_mol_K": 1.1, "ωB97M-V_reaction_free_energy_at_1_bar_kJ_mol": {"100 °C": -57.6, "200 °C": -58.3, "300 °C": -59.1, "400 °C": -59.9}, "paths": [{"whole_spin": "singlet", "tries": 100, "path": "The lowest found. A lower one may exist.", "stages": [{"no_barrier": "On the potential the free products can fall together into the reactants' complex with no barrier. ωB97X-D3(BJ) single points at 27 places on that approach, from +6 to -155 kJ/mol over those molecules in their lowest spins, show none over 4 kJ/mol, though one between two of them wouldn't show, and that functional and basis tend to bind more than ωB97M-V does."}], "lowest_complexes_found": [{"what": "the products' complex", "enthalpy_over_the_free_reactants_at_298_K_kJ_mol": {"ωB97M-V": -193.0, "PW6B95-D3(BJ)": -196.9, "PBE0-D3(BJ)": -190.4, "r²SCAN-D4": -186.2, "range": "10.7 kJ/mol, 6% of their mean size", "signs": "agree"}, "entropy_at_298_K_J_mol_K": -225.3, "parting": ["Ti–N 2.38 Å, order 0.32", "Al–Cl 3.93 Å, order 0.00"], "forming": ["Ti–Cl 2.27 Å, order 1.13", "Al–N 1.86 Å, order 0.80"], "other_bonds_between_the_two": ["N–Al 1.91 Å, order 0.67"], "charge_on_the_first_reactants_atoms_e": 0.28}, {"what": "the reactants' complex", "enthalpy_over_the_free_reactants_at_298_K_kJ_mol": {"ωB97M-V": -189.9, "PW6B95-D3(BJ)": -192.6, "PBE0-D3(BJ)": -186.1, "r²SCAN-D4": -181.5, "range": "11.1 kJ/mol, 6% of their mean size", "signs": "agree"}, "entropy_at_298_K_J_mol_K": -210.6, "parting": ["Ti–N 2.13 Å, order 0.52", "Al–Cl 2.14 Å, order 1.05"], "forming": ["Ti–Cl 3.68 Å, order 0.08", "Al–N 1.92 Å, order 0.65"], "charge_on_the_first_reactants_atoms_e": 0.34}]}], "rates": {"no_saddle": "The methods enter only by the reaction's free energy, so their agreement says nothing of the rate's error.", "°C": [100, 200, 300, 400], "log10_rate_constant_cm3_per_molecule_and_s": {"hard spheres": [-9.6, -9.6, -9.5, -9.5]}, "ωB97M-V_log10_chance_per_collision": [0.0, 0.0, 0.0, 0.0], "ωB97M-V_limited_at_300_°C_by": "the reactants' meeting, so this is only a ceiling, and the need to line up can make the real rate far lower"}, "run_times": ["search over shapes, conformers and spins, with the learned potential OrbMol-v2, 2 runs (29 to 37 atoms): 112 to 115 s each on 16 vCPUs (AMD EPYC, Intel Xeon).", "ωB97X-D3(BJ) relaxations and vibrations, and single points in four functionals, in PySCF, 2 runs (29 to 37 atoms): 2,543 to 5,897 s each on 16 vCPUs (AMD EPYC, Intel Xeon).", "search over shapes, conformers and spins, with the learned potential OrbMol-v2, 2 runs (4 to 12 atoms): 13 to 36 s each on 4 vCPUs (AMD EPYC).", "ωB97X-D3(BJ) relaxations and vibrations, and single points in four functionals, in PySCF (4 atoms): 68 s on 4 vCPUs (AMD EPYC).", "ωB97X-D3(BJ) relaxations and vibrations, and single points in four functionals, in PySCF (12 atoms): 352 s on 8 vCPUs (AMD EPYC).", "search for a reaction's path, with the learned potential OrbMol-v2 (41 atoms): 2,291 s on 16 vCPUs (AMD EPYC).", "ωB97X-D3(BJ) single points along a path, in PySCF (41 atoms): 2,006 s on 32 vCPUs (AMD EPYC).", "ωB97X-D3(BJ) relaxation of a complex, its vibrations, and single points in four functionals, in PySCF, 2 runs (41 atoms): 10,567 to 13,175 s each on 32 vCPUs (AMD EPYC)."]}